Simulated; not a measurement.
{"series": "Ordered monolayers: R = octyl; bare MgO(100); 3.79 molecules per nm²", "what_changes": "the head", "about": "These values are gathered from the members' own records, and the series may have further members that aren't given here. A pair of members is compared in the methods that have both. The methods disagree on it if two put it in opposite orders, each by more than any stated margin, and it's otherwise too close to tell if one is within that margin. Signs are counted likewise. A percentage is null where the mean size is within the margin. Agreement between methods doesn't show that they're right.", "quantities": [{"quantity": "the energy of the equation, per molecule, in eV", "methods_and_checks": ["Plane-wave PAW DFT in VASP 6.6.1, at 0 K with no vibrations. rev-vdW-DF2 relaxed the structures, and r²SCAN+rVV10, optB88-vdW and BEEF-vdW are single points on those. These calculations missed our marks against measured monolayers, as their changes of work function are off by 69 to 87%, mostly too negative, and their energies are unchecked. A second, harder search of 55 random layers found a packing over 0.1 eV lower for 3 of them, by up to 0.3 eV (16%). It moved their changes of work function, which depend strongly on the packing, by about 0.14 eV (12%) on average, and by up to 1.6 eV."], "members": [{"member": "R–COOH → RCOO* + H*", "rev-vdW-DF2": -1.96, "r²SCAN+rVV10": -2.17, "optB88-vdW": -2.36, "BEEF-vdW": -1.69}, {"member": "R–NH₂ → RNH₂*", "rev-vdW-DF2": -1.19, "r²SCAN+rVV10": -1.28, "optB88-vdW": -1.52, "BEEF-vdW": -0.92}, {"member": "R–OH → RO* + H*", "note": "Protons moved as it relaxed. In each cell the molecules have given none to the face, where by the equation they give 1. The values are of the relaxed structure.", "rev-vdW-DF2": -1.26, "r²SCAN+rVV10": -1.35, "optB88-vdW": -1.59, "BEEF-vdW": -0.96}, {"member": "R–PO(OH)₂ → RPO₃H* + H*", "rev-vdW-DF2": -2.78, "r²SCAN+rVV10": -3.08, "optB88-vdW": -3.2, "BEEF-vdW": -2.22}, {"member": "R–SH → RS* + H*", "note": "Protons moved as it relaxed. In each cell the molecules have given none to the face, where by the equation they give 1. The values are of the relaxed structure.", "rev-vdW-DF2": -1.07, "r²SCAN+rVV10": -1.11, "optB88-vdW": -1.41, "BEEF-vdW": -0.84}, {"member": "R–SO₃H → RSO₃* + H*", "rev-vdW-DF2": -2.29, "r²SCAN+rVV10": -2.58, "optB88-vdW": -2.72, "BEEF-vdW": -1.85}], "agreement": {"margin": 0.1, "all methods": {"on_each_member's_sign": {"agree": 6, "disagree": 0}, "on_each_pair's_order": {"agree": 13, "disagree": 0, "too_close_to_tell": 2}}, "r²SCAN+rVV10 against rev-vdW-DF2": {"on_each_member's_sign": {"agree": 6, "disagree": 0}, "on_each_pair's_order": {"agree": 14, "disagree": 0, "too_close_to_tell": 1}, "mean_difference": -0.17, "mean_absolute_difference_as_percent_of_the_mean_size": 9.7, "mean_absolute_difference_in_changes_between_members_as_percent_of_their_mean_size": 16.1}, "optB88-vdW against rev-vdW-DF2": {"on_each_member's_sign": {"agree": 6, "disagree": 0}, "on_each_pair's_order": {"agree": 14, "disagree": 0, "too_close_to_tell": 1}, "mean_difference": -0.375, "mean_absolute_difference_as_percent_of_the_mean_size": 21.3, "mean_absolute_difference_in_changes_between_members_as_percent_of_their_mean_size": 6.6}, "BEEF-vdW against rev-vdW-DF2": {"on_each_member's_sign": {"agree": 6, "disagree": 0}, "on_each_pair's_order": {"agree": 13, "disagree": 0, "too_close_to_tell": 2}, "mean_difference": 0.345, "mean_absolute_difference_as_percent_of_the_mean_size": 19.6, "mean_absolute_difference_in_changes_between_members_as_percent_of_their_mean_size": 17.5}}}, {"quantity": "the change of work function, in eV", "methods_and_checks": ["Plane-wave PAW DFT in VASP 6.6.1, at 0 K with no vibrations. rev-vdW-DF2 relaxed the structures, and r²SCAN+rVV10, optB88-vdW and BEEF-vdW are single points on those. These calculations missed our marks against measured monolayers, as their changes of work function are off by 69 to 87%, mostly too negative, and their energies are unchecked. A second, harder search of 55 random layers found a packing over 0.1 eV lower for 3 of them, by up to 0.3 eV (16%). It moved their changes of work function, which depend strongly on the packing, by about 0.14 eV (12%) on average, and by up to 1.6 eV."], "members": [{"member": "R–COOH → RCOO* + H*", "rev-vdW-DF2": 0.87, "r²SCAN+rVV10": 0.97, "optB88-vdW": 0.89, "BEEF-vdW": 0.98}, {"member": "R–NH₂ → RNH₂*", "rev-vdW-DF2": -1.37, "r²SCAN+rVV10": -1.37, "optB88-vdW": -1.38, "BEEF-vdW": -1.37}, {"member": "R–OH → RO* + H*", "note": "Protons moved as it relaxed. In each cell the molecules have given none to the face, where by the equation they give 1. The values are of the relaxed structure.", "rev-vdW-DF2": -0.49, "r²SCAN+rVV10": -0.46, "optB88-vdW": -0.5, "BEEF-vdW": -0.48}, {"member": "R–PO(OH)₂ → RPO₃H* + H*", "rev-vdW-DF2": 0.98, "r²SCAN+rVV10": 1.1, "optB88-vdW": 1.0, "BEEF-vdW": 1.09}, {"member": "R–SH → RS* + H*", "note": "Protons moved as it relaxed. In each cell the molecules have given none to the face, where by the equation they give 1. The values are of the relaxed structure.", "rev-vdW-DF2": -0.96, "r²SCAN+rVV10": -1.01, "optB88-vdW": -0.97, "BEEF-vdW": -0.96}, {"member": "R–SO₃H → RSO₃* + H*", "rev-vdW-DF2": 0.81, "r²SCAN+rVV10": 0.93, "optB88-vdW": 0.82, "BEEF-vdW": 0.92}], "agreement": {"margin": 0.3, "all methods": {"on_each_member's_sign": {"agree": 6, "disagree": 0}, "on_each_pair's_order": {"agree": 12, "disagree": 0, "too_close_to_tell": 3}}, "r²SCAN+rVV10 against rev-vdW-DF2": {"on_each_member's_sign": {"agree": 6, "disagree": 0}, "on_each_pair's_order": {"agree": 12, "disagree": 0, "too_close_to_tell": 3}, "mean_difference": 0.0533, "mean_absolute_difference_as_percent_of_the_mean_size": 7.7, "mean_absolute_difference_in_changes_between_members_as_percent_of_their_mean_size": 6.9}, "optB88-vdW against rev-vdW-DF2": {"on_each_member's_sign": {"agree": 6, "disagree": 0}, "on_each_pair's_order": {"agree": 12, "disagree": 0, "too_close_to_tell": 3}, "mean_difference": 0.00333, "mean_absolute_difference_as_percent_of_the_mean_size": 1.5, "mean_absolute_difference_in_changes_between_members_as_percent_of_their_mean_size": 1.4}, "BEEF-vdW against rev-vdW-DF2": {"on_each_member's_sign": {"agree": 6, "disagree": 0}, "on_each_pair's_order": {"agree": 12, "disagree": 0, "too_close_to_tell": 3}, "mean_difference": 0.0567, "mean_absolute_difference_as_percent_of_the_mean_size": 6.2, "mean_absolute_difference_in_changes_between_members_as_percent_of_their_mean_size": 5.3}}}]}